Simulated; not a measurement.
{"material": "Pnma Nd₂S₃(101) on F-43m SiGe(110)", "family": "junctions of semiconductors and insulators", "design": {"substrate": "SiGe", "film": "Nd2S3", "fit": 1}, "method": "One abrupt interface between two stoichiometric slabs in vacuum, at 0 K, with the film strained to the substrate. Indices are on the axes of each space group's standard setting. Each crystal was relaxed beforehand in r²SCAN+rVV10 in VASP. The learned potential PET-MAD ranked its faces and endings, and with D3 chose the arrangement, and but for magnetic metals and some other magnets set the film's thinning and inner displacements and each slab's far face, which DFT holds as they are. r²SCAN+rVV10 in our DFT code (PAW, 480 eV, dipole correction) relaxed up to 6 Å on each side of the interface, and the same atoms of each slab alone, for up to three pairs of endings. The values are those of the pair with the highest work of separation less the cost of its two cuts, which is the potential's less what the bare slabs gain in DFT. Band edges are those of the unstrained bulk crystals in HSE06, plus any spin–orbit shift from r²SCAN in VASP, lined up by the atoms' potentials in each slab's middle, and followed to the interface along any field there.", "check_against_measurements": {"summary": "The valence offsets were compared with published measurements on 103 pairs, whatever face was measured, and the conduction offsets on 40, many of them derived from measured gaps. They were 0.91 and 0.93 eV off (root mean square). Half of the valence offsets were within 0.38 eV, but 19 missed by over 1 eV, and the worst by 3.9 eV. Sorted afterwards, those with a face that is said to be made neutral by a partly filled plane, or with a warning of a field, did no better than predicting no change, and those with a gap of over 6 eV were about 1.2 eV off. The work and the dipole are unchecked. About a fifth of the library was added after this comparison: most of its magnets, ordered alloys and semimetals, every crystal of over 24 atoms, and those with Pr, Nd or a noble gas.", "properties": {"valence offset": {"bar": "missed, with a mean error in a change of 0.92 eV, against a bar of 0.35 and 1.76 for predicting no change", "least_change_taken_as_resolved": "0.95 eV"}, "conduction offset": {"bar": "missed, with a mean error in a change of 0.70 eV, against a bar of 0.35 and 1.42 for predicting no change", "least_change_taken_as_resolved": "0.95 eV"}}}, "known_limit": "Our DFT code often warns that a k-mesh, which is shifted off Γ, lacks the crystal's symmetry. For 107 bulk crystals with that warning, the HSE06 gaps were within 0.1 eV of VASP's. Its effect on the slabs is untested.", "warnings": ["The 4f electrons of Nd are held in the core, as for a trivalent atom, by pslibrary's PAW files with an added f projector that was set by agreement with VASP.", "In real Nd₂S₃, 4f levels can lie inside this gap, which may then be narrower, and neither code has them.", "Nothing tests how far the two crystals would react in time, or whether this interface could be grown. Other faces, endings or oxygen contents can give very different values."], "caution": "Some of these results are doubtful; see the notes after them.", "substrate": {"formula": "SiGe", "space_group": "F-43m", "lattice_lengths_A": [5.53, 5.53, 5.53], "face": "(110)", "cells_in_the_ending": 1, "outer_planes_before_relaxing": "SiGe, SiGe at 2.0 Å", "on_the_relaxed_bare_face": "each element's outermost atom lies at a depth of 0.0 Å for Ge and 0.8 Å for Si", "hse06_gap_eV": 1.01, "r2scan_rvv10_gap_without_spin_orbit_coupling_eV": 0.72, "spin_orbit_coupling_included": true, "bare_ionisation_energy_eV": 5.12, "bare_electron_affinity_eV": 4.11}, "film": {"formula": "Nd2S3", "space_group": "Pnma", "lattice_lengths_A": [7.478, 4.044, 15.62], "face": "(101)", "cells_in_the_ending": 1, "outer_planes_before_relaxing": "Nd, S₂ at 0.8 Å, NdS at 1.8 Å, Nd₂ at 2.6 Å", "on_the_relaxed_bare_face": "each element's outermost atom lies at a depth of 0.0 Å for Nd and 0.2 Å for S", "note": "The lattice lengths are the unstrained crystal's, and the bare levels the strained film's.", "hse06_gap_eV": 1.43, "r2scan_rvv10_gap_without_spin_orbit_coupling_eV": 1.03, "spin_orbit_coupling_included": true, "bare_ionisation_energy_eV": 4.97, "bare_electron_affinity_eV": 3.54}, "fit": "1 cell of Nd₂S₃(101) on 3 of SiGe(110), with [010] along [1-10], in 64.9 Å² and 158 atoms; the film is strained by −3.3% and −4.2% in the plane and +4.1% along its normal", "values": {"valence_offset_eV": -0.86, "conduction_offset_eV": -0.44, "work_of_separation_J_per_m2": 0.77, "shortest_distance_across_A": 2.24, "interface_dipole_eV": -1.02, "alignment": "staggered (type II), with the lower conduction edge in Nd₂S₃ and the higher valence edge in SiGe"}, "standard_errors": {}, "definitions": {"valence_offset_eV": "The film's valence edge less the substrate's.", "conduction_offset_eV": "The film's conduction edge less the substrate's.", "work_of_separation_J_per_m2": "The energy to part the interface into two relaxed slabs, with the film still strained.", "shortest_distance_across_A": "The shortest distance between an atom of the substrate and one of the film.", "interface_dipole_eV": "How far joining raises the film's levels against the substrate's, from where a common vacuum level puts them."}, "search": ["the learned potential PET-MAD, with D3's dispersion, relaxed 32 placings, and has a work of separation of 0.83 J/m² for this one", "SiGe ends, before relaxing and in one cell of its face, in SiGe, SiGe at 2.0 Å", "Nd₂S₃ ends, before relaxing and in one cell of its face, in Nd, S₂ at 0.8 Å, NdS at 1.8 Å, Nd₂ at 2.6 Å", "the far face of SiGe, away from the interface, is capped with hydrogen, which the count of atoms includes", "the potential has no spin, and was given La in place of Nd"], "other_endings": [], "bonding": "shortest distance across 2.24 Å (S–Si, the film's atom first); contacts within 1.17 times their covalent radii and 0.7 Å of both atoms' shortest: S–Si 3.1 per nm² at 2.24–2.25 Å, Nd–Ge 3.1 per nm² at 2.99–3.13 Å, Nd–Si 1.5 per nm² at 3.47 Å", "structure": {"cell_A": [[3.911, 0.0, 0.0], [0.0, 16.591, 0.0], [0.0, 0.0, 67.2]], "symbols": "Ge Si Ge Si Ge Si Ge Si Ge Si Ge Si Ge Si Ge Si Ge Si Ge Si Ge Si Ge Si H H Ge Si Ge Si Ge Si Ge Si Ge Si Ge Si Ge Si Ge Si Ge Si Ge Si Ge Si Ge Si H H Ge Si Ge Si Ge Si Ge Si Ge Si Ge Si Ge Si Ge Si Ge Si Ge Si Ge Si Ge Si H H Nd S S S Nd Nd Nd S S S S S S Nd Nd Nd S S Nd S S Nd S S Nd Nd Nd S S S S S S Nd Nd Nd S S Nd S S Nd S S Nd Nd Nd S S S S S S Nd Nd Nd S S Nd S S Nd S S Nd Nd Nd S S S S S S Nd Nd Nd S S S Nd", "substrate_atoms": 78, "positions_from_the_learned_potential_A": [[1.96, 2.75, 8.49], [0.01, 1.4, 8.48], [0.01, 0.0, 10.41], [1.96, 4.15, 10.41], [1.96, 2.77, 12.36], [0.0, 1.38, 12.36], [0.0, 0.0, 14.32], [1.96, 4.15, 14.32], [1.96, 2.77, 16.27], [0.0, 1.38, 16.27], [0.0, 5.53, 18.23], [1.96, 4.15, 18.23], [1.96, 2.77, 20.18], [0.0, 1.38, 20.18], [0.0, 0.0, 22.14], [1.96, 4.15, 22.14], [1.96, 2.77, 24.1], [0.0, 1.38, 24.1], [3.91, 16.55, 26.03], [1.95, 4.23, 25.93], [1.95, 2.81, 27.78], [3.9, 1.49, 27.84], [0.0, 0.67, 30.03], [1.95, 4.3, 29.58], [1.96, 3.64, 7.24], [0.01, 0.52, 7.27], [1.96, 8.28, 8.49], [0.01, 6.93, 8.48], [0.01, 5.53, 10.41], [1.96, 9.68, 10.41], [1.96, 8.3, 12.36], [0.0, 6.91, 12.36], [0.0, 5.53, 14.32], [1.96, 9.68, 14.32], [1.96, 8.3, 16.27], [0.0, 6.91, 16.27], [0.0, 11.06, 18.23], [1.96, 9.68, 18.23], [1.96, 8.3, 20.18], [0.0, 6.91, 20.18], [0.0, 5.53, 22.14], [1.96, 9.68, 22.14], [1.96, 8.3, 24.1], [0.0, 6.91, 24.1], [3.91, 5.56, 26.03], [1.95, 9.63, 26.13], [1.95, 8.14, 28.07], [3.9, 6.77, 28.09], [3.91, 5.49, 30.16], [1.94, 9.52, 30.01], [1.96, 9.17, 7.24], [0.01, 6.05, 7.27], [1.96, 13.81, 8.49], [0.01, 12.46, 8.48], [0.01, 11.06, 10.41], [1.96, 15.21, 10.41], [1.96, 13.83, 12.36], [0.0, 12.44, 12.36], [0.0, 11.06, 14.32], [1.96, 15.21, 14.32], [1.96, 13.83, 16.27], [0.0, 12.44, 16.27], [0.0, 16.59, 18.23], [1.96, 15.21, 18.23], [1.96, 13.83, 20.18], [0.0, 12.44, 20.18], [0.0, 11.06, 22.14], [1.96, 15.21, 22.14], [1.96, 13.83, 24.1], [0.0, 12.44, 24.1], [3.91, 11.06, 26.08], [1.95, 15.15, 26.13], [1.95, 13.87, 28.22], [3.9, 12.4, 28.09], [3.9, 10.85, 29.94], [1.96, 15.89, 29.84], [1.96, 14.7, 7.24], [0.01, 11.58, 7.27], [1.95, 7.32, 59.96], [3.9, 5.26, 59.76], [3.9, 9.24, 59.68], [3.9, 12.3, 58.72], [1.95, 14.2, 57.99], [1.95, 4.41, 57.69], [1.95, 10.4, 57.59], [1.95, 1.79, 57.4], [3.9, 15.68, 56.88], [1.95, 7.38, 57.12], [3.9, 4.48, 55.67], [1.95, 12.76, 55.54], [3.9, 10.0, 55.49], [3.9, 1.59, 55.38], [3.9, 7.24, 54.97], [3.9, 14.4, 54.26], [1.95, 16.37, 54.07], [1.95, 2.65, 53.25], [1.95, 10.69, 53.27], [1.95, 6.22, 53.14], [3.9, 8.81, 52.37], [3.9, 4.34, 52.23], [3.9, 12.37, 52.25], [3.9, 15.28, 51.43], [1.95, 0.68, 51.21], [1.95, 7.76, 50.6], [1.95, 13.45, 50.31], [1.95, 4.99, 50.18], [3.9, 2.26, 50.01], [1.95, 10.57, 49.92], [3.9, 7.55, 48.57], [1.95, 15.86, 48.47], [3.9, 13.13, 48.31], [3.9, 4.67, 48.17], [3.9, 10.36, 47.89], [3.9, 0.85, 47.28], [1.95, 2.84, 47.05], [1.95, 5.75, 46.23], [1.95, 13.78, 46.25], [1.95, 9.31, 46.11], [3.9, 11.91, 45.34], [3.9, 7.43, 45.21], [3.9, 15.47, 45.23], [3.9, 1.78, 44.41], [1.95, 3.77, 44.19], [1.95, 10.86, 43.58], [1.95, 16.55, 43.29], [1.95, 8.08, 43.15], [3.9, 5.36, 42.99], [1.95, 13.66, 42.89], [3.9, 10.65, 41.55], [1.95, 2.36, 41.45], [3.9, 16.23, 41.28], [3.9, 7.76, 41.15], [3.9, 13.45, 40.86], [3.9, 3.94, 40.25], [1.95, 5.94, 40.03], [1.95, 8.84, 39.21], [1.95, 0.28, 39.23], [1.95, 12.4, 39.09], [3.9, 15.0, 38.32], [3.9, 10.53, 38.19], [3.9, 1.97, 38.21], [3.91, 4.87, 37.34], [1.95, 6.84, 37.11], [1.95, 13.95, 36.49], [1.95, 3.02, 36.07], [1.95, 11.13, 36.06], [3.9, 8.35, 35.66], [1.95, 0.14, 35.78], [3.9, 13.8, 34.45], [1.95, 5.51, 34.5], [3.9, 2.78, 34.05], [3.9, 10.7, 34.02], [3.9, 0.13, 33.78], [3.9, 6.67, 33.12], [1.95, 8.64, 32.05], [1.95, 11.89, 32.41], [1.95, 15.41, 32.03], [3.9, 13.51, 31.35]], "relaxed_positions_A": [[1.96, 2.75, 8.49], [0.01, 1.4, 8.48], [0.01, 0.0, 10.41], [1.96, 4.15, 10.41], [1.96, 2.77, 12.36], [0.0, 1.38, 12.36], [0.0, 0.0, 14.32], [1.96, 4.15, 14.32], [1.96, 2.77, 16.27], [0.0, 1.38, 16.27], [0.0, 5.53, 18.23], [1.96, 4.15, 18.23], [1.96, 2.77, 20.18], [0.0, 1.38, 20.18], [0.0, 0.0, 22.14], [1.96, 4.15, 22.14], [1.96, 2.77, 24.1], [0.0, 1.38, 24.1], [3.91, 16.56, 26.04], [1.95, 4.23, 25.95], [1.95, 2.82, 27.82], [3.91, 1.49, 27.85], [-0.0, 0.67, 30.06], [1.95, 4.36, 29.59], [1.96, 3.64, 7.24], [0.01, 0.52, 7.27], [1.96, 8.28, 8.49], [0.01, 6.93, 8.48], [0.01, 5.53, 10.41], [1.96, 9.68, 10.41], [1.96, 8.3, 12.36], [0.0, 6.91, 12.36], [0.0, 5.53, 14.32], [1.96, 9.68, 14.32], [1.96, 8.3, 16.27], [0.0, 6.91, 16.27], [0.0, 11.06, 18.23], [1.96, 9.68, 18.23], [1.96, 8.3, 20.18], [0.0, 6.91, 20.18], [0.0, 5.53, 22.14], [1.96, 9.68, 22.14], [1.96, 8.3, 24.1], [0.0, 6.91, 24.1], [3.91, 5.57, 26.05], [1.95, 9.64, 26.14], [1.95, 8.17, 28.11], [3.91, 6.78, 28.11], [3.91, 5.53, 30.24], [1.95, 9.58, 30.04], [1.96, 9.17, 7.24], [0.01, 6.05, 7.27], [1.96, 13.81, 8.49], [0.01, 12.46, 8.48], [0.01, 11.06, 10.41], [1.96, 15.21, 10.41], [1.96, 13.83, 12.36], [0.0, 12.44, 12.36], [0.0, 11.06, 14.32], [1.96, 15.21, 14.32], [1.96, 13.83, 16.27], [0.0, 12.44, 16.27], [0.0, 16.59, 18.23], [1.96, 15.21, 18.23], [1.96, 13.83, 20.18], [0.0, 12.44, 20.18], [0.0, 11.06, 22.14], [1.96, 15.21, 22.14], [1.96, 13.83, 24.1], [0.0, 12.44, 24.1], [3.91, 11.07, 26.08], [1.95, 15.17, 26.13], [1.95, 13.87, 28.24], [3.91, 12.4, 28.1], [3.91, 10.89, 29.96], [1.95, 15.87, 29.84], [1.96, 14.7, 7.24], [0.01, 11.58, 7.27], [1.95, 7.25, 59.72], [3.91, 5.19, 59.51], [3.9, 9.17, 59.44], [3.91, 12.24, 58.47], [1.95, 14.14, 57.74], [1.95, 4.35, 57.45], [1.95, 10.34, 57.35], [1.95, 1.73, 57.16], [3.91, 15.61, 56.64], [1.95, 7.32, 56.87], [3.91, 4.42, 55.42], [1.95, 12.69, 55.3], [3.91, 9.94, 55.25], [3.91, 1.53, 55.13], [3.91, 7.18, 54.73], [3.91, 14.33, 54.02], [1.95, 16.31, 53.83], [1.95, 2.59, 53.01], [1.95, 10.62, 53.02], [1.95, 6.15, 52.89], [3.91, 8.75, 52.12], [3.91, 4.28, 51.99], [3.9, 12.31, 52.01], [3.91, 15.21, 51.18], [1.95, 0.62, 50.96], [1.95, 7.7, 50.35], [1.95, 13.39, 50.06], [1.95, 4.92, 49.93], [3.9, 2.2, 49.77], [1.95, 10.51, 49.67], [3.91, 7.49, 48.32], [1.95, 15.79, 48.23], [3.91, 13.07, 48.06], [3.91, 4.6, 47.93], [3.91, 10.29, 47.64], [3.9, 0.79, 47.03], [1.95, 2.78, 46.81], [1.95, 5.69, 45.99], [1.95, 13.72, 46.0], [1.95, 9.25, 45.87], [3.91, 11.84, 45.1], [3.91, 7.37, 44.96], [3.9, 15.4, 44.99], [3.91, 1.72, 44.16], [1.95, 3.71, 43.94], [1.95, 10.79, 43.33], [1.95, 16.48, 43.04], [1.95, 8.02, 42.91], [3.9, 5.29, 42.75], [1.95, 13.6, 42.65], [3.91, 10.59, 41.3], [1.95, 2.3, 41.21], [3.91, 16.16, 41.04], [3.91, 7.7, 40.9], [3.91, 13.39, 40.62], [3.9, 3.88, 40.01], [1.95, 5.87, 39.78], [1.95, 8.78, 38.96], [1.95, 0.22, 38.98], [1.95, 12.34, 38.85], [3.91, 14.94, 38.08], [3.91, 10.46, 37.94], [3.9, 1.91, 37.96], [3.91, 4.83, 37.15], [1.95, 6.76, 36.94], [1.95, 13.88, 36.35], [1.95, 2.97, 35.9], [1.95, 11.09, 35.89], [3.91, 8.35, 35.59], [1.95, 0.09, 35.7], [3.91, 13.75, 34.39], [1.95, 5.46, 34.34], [3.9, 2.69, 33.94], [3.91, 10.69, 33.89], [3.91, 0.06, 33.78], [3.91, 6.77, 33.12], [1.95, 8.71, 32.12], [1.95, 11.94, 32.38], [1.95, 15.38, 32.03], [3.91, 13.52, 31.38]], "largest_force_eV_per_A": 0.04}, "notes_on_the_results": {"warnings": ["Alone, the slab of SiGe has states deep in its gap, as a face that isn't fully reconstructed does. Its bare levels, the dipole and the work may therefore be far from a real surface's, and so may the line-up where the crystals hardly bond.", "The joined cell has next to no gap in r²SCAN, so the offsets depend on how the states there are filled."]}, "run_times": ["structure search with the learned potential PET-MAD and D3 (158 atoms): 278 s on 16 vCPUs (AMD EPYC).", "r²SCAN+rVV10 potentials and edges of a bulk crystal in our DFT code, 2 runs (2 to 20 atoms): 3 to 6 s each on 16 vCPUs (AMD EPYC).", "HSE06 band edges of a bulk crystal in our DFT code (2 atoms): 4 s on 16 vCPUs (AMD EPYC).", "HSE06 band edges of a bulk crystal in our DFT code (20 atoms): 16 s on 60 vCPUs (AMD EPYC).", "r²SCAN+rVV10 relaxation of a slab in our DFT code, 3 runs (78 to 158 atoms): 78 to 573 s each on 16 vCPUs (AMD EPYC).", "r²SCAN+rVV10 single point of a slab in our DFT code, 3 runs (78 to 158 atoms): 46 to 250 s each on 16 vCPUs (AMD EPYC)."]}